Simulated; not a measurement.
{"material": "Pna2₁ MgSiN₂(010) on Pnma GeS(001)", "family": "junctions of semiconductors and insulators", "design": {"substrate": "GeS", "film": "MgSiN2", "fit": 1}, "method": "One abrupt interface between two stoichiometric slabs in vacuum, at 0 K, with the film strained to the substrate. Indices are on the axes of each space group's standard setting. Each crystal was relaxed beforehand in r²SCAN+rVV10 in VASP. The learned potential PET-MAD ranked its faces and endings, and with D3 chose the arrangement, and but for magnetic metals and some other magnets set the film's thinning and inner displacements and each slab's far face, which DFT holds as they are. r²SCAN+rVV10 in our DFT code (PAW, 480 eV, dipole correction) relaxed up to 6 Å on each side of the interface, and the same atoms of each slab alone, for up to three pairs of endings. The values are those of the pair with the highest work of separation less the cost of its two cuts, which is the potential's less what the bare slabs gain in DFT. Band edges are those of the unstrained bulk crystals in HSE06, plus any spin–orbit shift from r²SCAN in VASP, lined up by the atoms' potentials in each slab's middle, and followed to the interface along any field there.", "check_against_measurements": {"summary": "The valence offsets were compared with published measurements on 103 pairs, whatever face was measured, and the conduction offsets on 40, many of them derived from measured gaps. They were 0.91 and 0.93 eV off (root mean square). Half of the valence offsets were within 0.38 eV, but 19 missed by over 1 eV, and the worst by 3.9 eV. Sorted afterwards, those with a face that is said to be made neutral by a partly filled plane, or with a warning of a field, did no better than predicting no change, and those with a gap of over 6 eV were about 1.2 eV off. The work and the dipole are unchecked. About a fifth of the library was added after this comparison: most of its magnets, ordered alloys and semimetals, every crystal of over 24 atoms, and those with Pr, Nd or a noble gas.", "properties": {"valence offset": {"bar": "missed, with a mean error in a change of 0.92 eV, against a bar of 0.35 and 1.76 for predicting no change", "least_change_taken_as_resolved": "0.95 eV"}, "conduction offset": {"bar": "missed, with a mean error in a change of 0.70 eV, against a bar of 0.35 and 1.42 for predicting no change", "least_change_taken_as_resolved": "0.95 eV"}}}, "warnings": ["Nothing tests how far the two crystals would react in time, or whether this interface could be grown. Other faces, endings or oxygen contents can give very different values."], "caution": "Some of these results are doubtful; see the notes after them.", "substrate": {"formula": "GeS", "space_group": "Pnma", "lattice_lengths_A": [10.519, 3.602, 4.409], "face": "(001)", "cells_in_the_ending": 1, "outer_planes_before_relaxing": "Ge, S₂ at 1.6 Å, Ge at 2.2 Å", "on_the_relaxed_bare_face": "each element's outermost atom lies at a depth of 0.0 Å for Ge and 1.2 Å for S", "hse06_gap_eV": 1.69, "r2scan_rvv10_gap_without_spin_orbit_coupling_eV": 1.3, "spin_orbit_coupling_included": true, "bare_ionisation_energy_eV": 5.11, "bare_electron_affinity_eV": 3.42}, "film": {"formula": "MgSiN2", "space_group": "Pna2_1", "lattice_lengths_A": [5.261, 6.445, 4.974], "face": "(010)", "cells_in_the_ending": 1, "outer_planes_before_relaxing": "MgSiN, N at 0.4 Å, MgSiN at 1.7 Å, N at 2.0 Å", "on_the_relaxed_bare_face": "each element's outermost atom lies at a depth of 0.0 Å for N, 0.1 Å for Mg and 0.5 Å for Si", "note": "The lattice lengths are the unstrained crystal's, and the bare levels the strained film's.", "hse06_gap_eV": 5.59, "r2scan_rvv10_gap_without_spin_orbit_coupling_eV": 4.77, "spin_orbit_coupling_included": false, "bare_ionisation_energy_eV": 6.45, "bare_electron_affinity_eV": 0.87}, "fit": "3 cells of MgSiN₂(010) on 2 of GeS(001), with [101] along [010], in 75.8 Å² and 224 atoms; the film is strained by +1.4% and −4.8% in the plane and +2.0% along its normal", "values": {"valence_offset_eV": -2.22, "conduction_offset_eV": 1.68, "work_of_separation_J_per_m2": 0.74, "shortest_distance_across_A": 1.89, "interface_dipole_eV": -0.87, "alignment": "straddling (type I), with the lower conduction edge in GeS and the higher valence edge in GeS"}, "standard_errors": {}, "definitions": {"valence_offset_eV": "The film's valence edge less the substrate's.", "conduction_offset_eV": "The film's conduction edge less the substrate's.", "work_of_separation_J_per_m2": "The energy to part the interface into two relaxed slabs, with the film still strained.", "shortest_distance_across_A": "The shortest distance between an atom of the substrate and one of the film.", "interface_dipole_eV": "How far joining raises the film's levels against the substrate's, from where a common vacuum level puts them."}, "search": ["the learned potential PET-MAD, with D3's dispersion, relaxed 32 placings of 2 pairs of endings, and has a work of separation of 0.72 J/m² for this one", "GeS ends, before relaxing and in one cell of its face, in Ge, S₂ at 1.6 Å, Ge at 2.2 Å", "MgSiN₂ ends, before relaxing and in one cell of its face, in MgSiN, N at 0.4 Å, MgSiN at 1.7 Å, N at 2.0 Å"], "other_endings": ["in the same DFT with MgSiN₂ ending in another arrangement of the same planes, which ranks 0.11 J/m² behind: valence offset −1.63 eV, conduction offset +2.26 eV, dipole −0.23 eV and work of separation 0.55 J/m², with a bare ionisation energy of 6.51 eV for MgSiN₂ and N–Ge nearest across (its joined cell's furthest atom, of Ge, moved 1.14 Å)"], "bonding": "shortest distance across 1.89 Å (N–Ge, the film's atom first); contacts within 1.17 times their covalent radii and 0.7 Å of both atoms' shortest: N–Ge 4.0 per nm² at 1.89–2.05 Å, Si–S 1.3 per nm² at 2.26 Å, Si–Ge 1.3 per nm² at 2.37 Å, Mg–Ge 1.3 per nm² at 2.56 Å, Mg–S 2.6 per nm² at 2.71–2.76 Å", "structure": {"cell_A": [[-7.204, 0.0, 0.0], [-3.602, -10.519, 0.0], [0.0, 0.0, 56.0]], "symbols": "Ge S S Ge Ge S S Ge Ge S S Ge Ge S S Ge Ge S S Ge Ge S S Ge Ge S S Ge Ge S S Ge Ge S S Ge Ge S S Ge Ge S S Ge Ge S S Ge Ge S S Ge Ge S S Ge Ge S S Ge Ge S S Ge Ge S S Ge Ge S S Ge Ge S S Ge Ge S S Ge N Mg Si N N Si Mg N N Mg Si N N Si Mg N N Mg Si N N Si Mg N N Mg Si N N Si Mg N N Mg Si N N Si Mg N N Mg Si N N Si Mg N N Mg Si N N Si Mg N N Mg Si N N Si Mg N N Mg Si N N Si Mg N N Mg Si N N Si Mg N N Mg Si N N Si Mg N N Mg Si N N Si Mg N N Mg Si N N Si Mg N N Mg Si N N Si Mg N N Mg Si N N Si Mg N N Mg Si N N Si Mg N N Mg Si N N Si Mg N N Mg Si N N Si Mg N", "substrate_atoms": 80, "positions_from_the_learned_potential_A": [[-4.5, -10.05, 7.02], [-6.3, -9.04, 8.29], [-4.5, -1.59, 8.31], [-6.31, -6.6, 8.78], [-6.3, -1.27, 9.9], [-4.5, -6.89, 10.36], [-6.3, -3.63, 10.48], [-4.5, -9.26, 11.09], [-4.5, -3.94, 12.08], [-6.3, -8.91, 12.67], [-4.5, -1.59, 12.78], [-6.3, -6.56, 13.33], [-6.3, -1.3, 14.38], [-4.5, -6.85, 14.93], [-6.3, -3.66, 14.99], [-4.5, -9.22, 15.54], [-4.5, -3.96, 16.58], [-6.3, -8.92, 17.13], [-4.5, -1.59, 17.19], [-6.3, -6.56, 17.74], [-6.3, -1.3, 18.79], [-4.5, -6.85, 19.34], [-6.3, -3.66, 19.4], [-4.5, -9.22, 19.95], [-4.5, -3.96, 20.99], [-6.3, -8.92, 21.54], [-4.5, -1.59, 21.6], [-6.3, -6.56, 22.15], [-6.3, -1.3, 23.2], [-4.51, -6.96, 23.8], [-6.29, -3.65, 23.73], [-4.49, -9.43, 24.61], [-4.53, -3.76, 25.22], [-6.43, -9.02, 26.14], [-4.39, -1.62, 25.91], [-6.79, -6.79, 26.74], [-6.08, -1.08, 27.43], [-4.63, -6.69, 27.9], [-6.49, -3.52, 28.15], [-5.13, -4.86, 29.28], [-8.1, -10.05, 7.02], [-9.9, -9.04, 8.29], [-0.9, -1.59, 8.31], [-2.7, -6.6, 8.78], [-2.7, -1.27, 9.9], [-8.11, -6.89, 10.36], [-2.7, -3.63, 10.48], [-8.1, -9.26, 11.09], [-8.1, -3.94, 12.08], [-9.9, -8.91, 12.67], [-0.9, -1.59, 12.78], [-2.7, -6.56, 13.33], [-2.7, -1.3, 14.38], [-8.1, -6.85, 14.93], [-2.7, -3.66, 14.99], [-8.1, -9.22, 15.54], [-8.1, -3.96, 16.58], [-9.91, -8.92, 17.13], [-0.9, -1.59, 17.19], [-2.7, -6.56, 17.74], [-2.7, -1.3, 18.79], [-8.1, -6.85, 19.34], [-2.7, -3.66, 19.4], [-8.1, -9.22, 19.95], [-8.1, -3.96, 20.99], [-9.91, -8.92, 21.54], [-0.9, -1.59, 21.6], [-2.7, -6.56, 22.15], [-2.7, -1.3, 23.2], [-8.1, -6.86, 23.72], [-2.64, -3.64, 23.81], [-8.17, -9.27, 24.44], [-8.02, -3.78, 25.6], [-9.9, -8.91, 26.03], [-0.84, -1.48, 26.21], [-3.33, -5.97, 25.98], [-2.74, -1.92, 28.62], [-8.17, -7.36, 28.82], [-2.64, -4.09, 27.73], [-8.61, -5.16, 29.4], [-4.52, -3.9, 48.98], [-8.94, -5.57, 48.83], [-5.81, -4.79, 48.5], [-7.4, -4.25, 48.56], [-5.58, -5.99, 47.32], [-4.06, -6.8, 47.14], [-7.16, -7.32, 47.17], [-2.73, -5.69, 46.94], [-7.82, -4.24, 45.69], [-5.93, -5.07, 45.48], [-8.96, -5.55, 45.5], [-4.49, -3.53, 45.3], [-2.69, -5.28, 44.06], [-7.16, -7.31, 43.86], [-4.13, -6.82, 43.85], [-6.02, -6.0, 43.66], [-4.53, -3.94, 42.42], [-8.98, -5.59, 42.22], [-5.87, -5.05, 42.22], [-7.37, -4.22, 42.01], [-5.57, -5.97, 40.77], [-4.07, -6.8, 40.57], [-7.18, -7.34, 40.57], [-2.73, -5.69, 40.36], [-7.82, -4.25, 39.13], [-5.93, -5.07, 38.93], [-8.96, -5.55, 38.92], [-4.49, -3.53, 38.73], [-2.69, -5.28, 37.48], [-7.16, -7.31, 37.28], [-4.13, -6.82, 37.27], [-6.02, -6.0, 37.08], [-4.53, -3.94, 35.85], [-8.98, -5.6, 35.65], [-5.87, -5.05, 35.65], [-7.38, -4.23, 35.41], [-5.55, -5.96, 34.2], [-4.07, -6.82, 33.99], [-7.14, -7.32, 34.02], [-2.69, -5.73, 33.76], [-7.82, -4.19, 32.49], [-5.92, -5.09, 32.37], [-8.92, -5.54, 32.34], [-4.49, -3.52, 32.19], [-2.76, -5.46, 30.92], [-6.96, -7.29, 30.72], [-3.99, -7.35, 30.56], [-5.79, -6.05, 30.57], [-8.12, -7.41, 48.98], [-5.34, -9.07, 48.83], [-9.41, -8.29, 48.5], [-3.8, -7.76, 48.56], [-9.18, -9.5, 47.32], [-7.66, -10.31, 47.14], [-7.16, -0.31, 47.17], [-6.33, -9.19, 46.94], [-4.22, -7.75, 45.69], [-9.53, -8.57, 45.48], [-5.36, -9.06, 45.5], [-8.09, -7.03, 45.3], [-6.3, -8.79, 44.06], [-7.16, -0.29, 43.86], [-7.73, -10.33, 43.85], [-9.62, -9.51, 43.66], [-8.13, -7.45, 42.42], [-5.38, -9.1, 42.22], [-9.47, -8.56, 42.22], [-3.77, -7.72, 42.01], [-9.17, -9.48, 40.77], [-7.67, -10.31, 40.57], [-7.18, -0.33, 40.57], [-6.33, -9.2, 40.36], [-4.22, -7.76, 39.13], [-9.53, -8.58, 38.93], [-5.36, -9.06, 38.92], [-8.09, -7.04, 38.73], [-6.29, -8.79, 37.48], [-7.16, -0.29, 37.28], [-7.73, -10.33, 37.27], [-9.62, -9.51, 37.08], [-8.13, -7.45, 35.85], [-5.38, -9.09, 35.66], [-9.47, -8.55, 35.65], [-3.77, -7.72, 35.45], [-9.18, -9.48, 34.21], [-7.67, -10.31, 34.0], [-7.2, -0.33, 34.02], [-6.35, -9.19, 33.83], [-4.23, -7.82, 32.61], [-9.46, -8.43, 32.46], [-5.41, -9.08, 32.38], [-7.98, -6.97, 32.11], [-6.28, -8.83, 30.91], [-6.94, -0.14, 31.09], [-7.87, -10.16, 30.65], [-9.77, -9.29, 30.63], [-0.92, -0.4, 48.98], [-5.34, -2.06, 48.83], [-2.21, -1.28, 48.5], [-3.8, -0.74, 48.56], [-1.98, -2.49, 47.32], [-7.66, -3.3, 47.14], [-3.56, -3.81, 47.17], [-6.33, -2.18, 46.94], [-4.22, -0.73, 45.69], [-2.33, -1.56, 45.48], [-5.36, -2.04, 45.5], [-0.89, -0.02, 45.3], [-6.3, -1.78, 44.06], [-3.56, -3.8, 43.86], [-7.73, -3.32, 43.85], [-2.42, -2.5, 43.66], [-0.93, -0.44, 42.42], [-5.38, -2.09, 42.22], [-2.27, -1.54, 42.22], [-3.77, -0.71, 42.01], [-1.97, -2.46, 40.77], [-7.67, -3.3, 40.57], [-3.58, -3.84, 40.57], [-6.33, -2.19, 40.36], [-4.22, -0.74, 39.13], [-2.33, -1.56, 38.93], [-5.36, -2.05, 38.92], [-0.89, -0.02, 38.73], [-6.29, -1.78, 37.48], [-3.56, -3.8, 37.28], [-7.73, -3.32, 37.27], [-2.42, -2.5, 37.08], [-0.93, -0.44, 35.85], [-5.38, -2.08, 35.65], [-2.27, -1.55, 35.64], [-3.78, -0.72, 35.43], [-1.98, -2.47, 34.19], [-7.67, -3.28, 33.98], [-3.57, -3.87, 34.02], [-6.32, -2.18, 33.8], [-4.2, -0.71, 32.53], [-2.38, -1.64, 32.3], [-5.34, -2.02, 32.37], [-1.01, -0.09, 32.19], [-6.25, -1.65, 30.95], [-3.57, -3.91, 30.79], [-7.6, -3.13, 30.58], [-2.48, -2.6, 30.43]], "relaxed_positions_A": [[-4.5, -10.05, 7.02], [-6.3, -9.04, 8.29], [-4.5, -1.59, 8.31], [-6.31, -6.6, 8.78], [-6.3, -1.27, 9.9], [-4.5, -6.89, 10.36], [-6.3, -3.63, 10.48], [-4.5, -9.26, 11.09], [-4.5, -3.94, 12.08], [-6.3, -8.91, 12.67], [-4.5, -1.59, 12.78], [-6.3, -6.56, 13.33], [-6.3, -1.3, 14.38], [-4.5, -6.85, 14.93], [-6.3, -3.66, 14.99], [-4.5, -9.22, 15.54], [-4.5, -3.96, 16.58], [-6.3, -8.92, 17.13], [-4.5, -1.59, 17.19], [-6.3, -6.56, 17.74], [-6.3, -1.3, 18.79], [-4.5, -6.85, 19.34], [-6.3, -3.66, 19.4], [-4.5, -9.22, 19.95], [-4.5, -3.96, 20.99], [-6.3, -8.92, 21.54], [-4.5, -1.59, 21.6], [-6.3, -6.56, 22.15], [-6.3, -1.3, 23.2], [-4.48, -7.02, 23.77], [-6.32, -3.63, 23.69], [-4.52, -9.82, 24.77], [-4.54, -3.86, 25.28], [-6.46, -9.08, 26.2], [-4.36, -1.63, 25.87], [-6.74, -6.82, 26.75], [-5.97, -1.2, 27.46], [-4.61, -6.74, 27.9], [-6.52, -3.54, 28.12], [-5.12, -4.85, 29.23], [-8.1, -10.05, 7.02], [-9.9, -9.04, 8.29], [-0.9, -1.59, 8.31], [-2.7, -6.6, 8.78], [-2.7, -1.27, 9.9], [-8.11, -6.89, 10.36], [-2.7, -3.63, 10.48], [-8.1, -9.26, 11.09], [-8.1, -3.94, 12.08], [-9.9, -8.91, 12.67], [-0.9, -1.59, 12.78], [-2.7, -6.56, 13.33], [-2.7, -1.3, 14.38], [-8.1, -6.85, 14.93], [-2.7, -3.66, 14.99], [-8.1, -9.22, 15.54], [-8.1, -3.96, 16.58], [-9.91, -8.92, 17.13], [-0.9, -1.59, 17.19], [-2.7, -6.56, 17.74], [-2.7, -1.3, 18.79], [-8.1, -6.85, 19.34], [-2.7, -3.66, 19.4], [-8.1, -9.22, 19.95], [-8.1, -3.96, 20.99], [-9.91, -8.92, 21.54], [-0.9, -1.59, 21.6], [-2.7, -6.56, 22.15], [-2.7, -1.3, 23.2], [-8.09, -6.88, 23.74], [-2.66, -3.64, 23.79], [-8.14, -9.27, 24.45], [-8.06, -3.8, 25.42], [-9.92, -8.87, 26.07], [-0.78, -1.43, 26.16], [-3.21, -6.43, 25.81], [-2.68, -1.92, 28.63], [-8.19, -7.35, 28.81], [-2.72, -4.05, 27.72], [-8.66, -5.14, 29.36], [-4.52, -3.9, 48.99], [-8.94, -5.56, 48.85], [-5.81, -4.78, 48.51], [-7.4, -4.25, 48.57], [-5.58, -5.99, 47.33], [-4.06, -6.8, 47.15], [-7.16, -7.32, 47.18], [-2.73, -5.68, 46.96], [-7.82, -4.23, 45.7], [-5.93, -5.06, 45.49], [-8.96, -5.54, 45.51], [-4.49, -3.52, 45.31], [-2.69, -5.28, 44.07], [-7.16, -7.3, 43.87], [-4.13, -6.82, 43.86], [-6.02, -6.0, 43.67], [-4.53, -3.94, 42.43], [-8.98, -5.59, 42.23], [-5.87, -5.05, 42.23], [-7.37, -4.21, 42.02], [-5.57, -5.96, 40.78], [-4.06, -6.8, 40.58], [-7.18, -7.34, 40.58], [-2.73, -5.69, 40.37], [-7.82, -4.24, 39.14], [-5.93, -5.06, 38.94], [-8.96, -5.55, 38.94], [-4.49, -3.52, 38.74], [-2.69, -5.28, 37.49], [-7.16, -7.3, 37.29], [-4.13, -6.82, 37.28], [-6.02, -6.0, 37.09], [-4.53, -3.94, 35.86], [-8.98, -5.59, 35.65], [-5.87, -5.04, 35.65], [-7.38, -4.22, 35.42], [-5.56, -5.95, 34.21], [-4.07, -6.82, 33.98], [-7.15, -7.32, 34.01], [-2.69, -5.73, 33.76], [-7.82, -4.19, 32.49], [-5.92, -5.1, 32.35], [-8.92, -5.54, 32.33], [-4.5, -3.53, 32.2], [-2.76, -5.45, 30.91], [-6.97, -7.27, 30.7], [-4.0, -7.37, 30.52], [-5.81, -6.03, 30.54], [-8.12, -7.4, 48.99], [-5.34, -9.07, 48.85], [-9.41, -8.29, 48.51], [-3.8, -7.75, 48.57], [-9.18, -9.49, 47.33], [-7.66, -10.3, 47.15], [-7.16, -0.3, 47.18], [-6.33, -9.19, 46.96], [-4.21, -7.74, 45.7], [-9.53, -8.57, 45.49], [-5.36, -9.05, 45.51], [-8.09, -7.03, 45.31], [-6.29, -8.78, 44.07], [-7.16, -0.29, 43.87], [-7.73, -10.32, 43.86], [-9.62, -9.5, 43.67], [-8.13, -7.44, 42.43], [-5.38, -9.09, 42.23], [-9.47, -8.55, 42.23], [-3.77, -7.72, 42.02], [-9.17, -9.47, 40.78], [-7.67, -10.3, 40.58], [-7.18, -0.33, 40.58], [-6.33, -9.19, 40.37], [-4.22, -7.75, 39.14], [-9.53, -8.57, 38.94], [-5.36, -9.05, 38.94], [-8.09, -7.03, 38.74], [-6.29, -8.78, 37.49], [-7.16, -0.29, 37.29], [-7.73, -10.32, 37.28], [-9.62, -9.5, 37.09], [-8.13, -7.44, 35.86], [-5.38, -9.09, 35.65], [-9.47, -8.55, 35.65], [-3.77, -7.71, 35.45], [-9.18, -9.47, 34.21], [-7.67, -10.3, 33.99], [-7.2, -0.32, 34.02], [-6.35, -9.18, 33.82], [-4.23, -7.81, 32.59], [-9.46, -8.44, 32.43], [-5.41, -9.07, 32.37], [-7.98, -6.97, 32.11], [-6.29, -8.82, 30.9], [-6.95, -0.15, 31.07], [-7.85, -10.17, 30.58], [-9.76, -9.3, 30.62], [-0.92, -0.39, 48.99], [-5.34, -2.05, 48.85], [-2.2, -1.27, 48.51], [-3.8, -0.74, 48.57], [-1.98, -2.48, 47.33], [-7.66, -3.29, 47.15], [-3.56, -3.81, 47.18], [-6.33, -2.17, 46.96], [-4.21, -0.73, 45.7], [-2.33, -1.56, 45.49], [-5.36, -2.04, 45.51], [-0.89, -0.01, 45.31], [-6.29, -1.77, 44.07], [-3.56, -3.79, 43.87], [-7.73, -3.31, 43.86], [-2.42, -2.49, 43.67], [-0.93, -0.43, 42.43], [-5.38, -2.08, 42.23], [-2.26, -1.54, 42.23], [-3.77, -0.7, 42.02], [-1.97, -2.46, 40.78], [-7.67, -3.29, 40.58], [-3.58, -3.83, 40.58], [-6.33, -2.18, 40.37], [-4.22, -0.74, 39.14], [-2.33, -1.56, 38.94], [-5.36, -2.04, 38.94], [-0.89, -0.02, 38.74], [-6.29, -1.77, 37.49], [-3.56, -3.79, 37.29], [-7.73, -3.31, 37.28], [-2.42, -2.49, 37.09], [-0.93, -0.43, 35.86], [-5.38, -2.08, 35.65], [-2.27, -1.54, 35.64], [-3.78, -0.71, 35.44], [-1.98, -2.47, 34.2], [-7.67, -3.28, 33.97], [-3.57, -3.87, 34.02], [-6.32, -2.17, 33.81], [-4.21, -0.71, 32.53], [-2.39, -1.63, 32.29], [-5.34, -2.02, 32.37], [-1.01, -0.09, 32.18], [-6.27, -1.67, 30.96], [-3.59, -3.91, 30.79], [-7.59, -3.15, 30.57], [-2.5, -2.6, 30.43]], "largest_force_eV_per_A": 0.063}, "notes_on_the_results": {"warnings": ["The joined cell has rearranged, moving an atom of Ge in GeS by 1.4 Å, and another search could end elsewhere.", "The crystals have begun to react or mix, and the values include that. These atoms have lost at least half of their shortest bonds to their own crystal, and are bonded to the other: 1 Ge of GeS (from S to N)."]}, "run_times": ["structure search with the learned potential PET-MAD and D3 (224 atoms): 525 s on 16 vCPUs (AMD EPYC).", "r²SCAN+rVV10 potentials and edges of a bulk crystal in our DFT code, 2 runs (8 to 16 atoms): 6 s each on 16 vCPUs (AMD EPYC, Intel Xeon).", "HSE06 band edges of a bulk crystal in our DFT code, 2 runs (8 to 16 atoms): 6 to 16 s each on 16 vCPUs (AMD EPYC).", "r²SCAN+rVV10 relaxation of a slab in our DFT code, 5 runs (80 to 224 atoms): 144 to 1,196 s each on 16 vCPUs (Intel Xeon).", "r²SCAN+rVV10 single point of a slab in our DFT code, 5 runs (80 to 224 atoms): 47 to 417 s each on 16 vCPUs (AMD EPYC, Intel Xeon)."]}